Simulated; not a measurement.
{"material": "Fm-3m InTe(110) on Cc Cu₂GeSe₃(010)", "family": "metals on semiconductors and insulators", "design": {"substrate": "Cu2GeSe3", "film": "InTe", "fit": 1}, "method": "One abrupt interface between two stoichiometric slabs in vacuum, at 0 K, with the film strained to the substrate. Indices are on the axes of each space group's standard setting. Each crystal was relaxed beforehand in r²SCAN+rVV10 in VASP. The learned potential PET-MAD ranked its faces and endings, and with D3 chose the arrangement, and but for magnetic metals and some other magnets set the film's thinning and inner displacements and each slab's far face, which DFT holds as they are. r²SCAN+rVV10 in our DFT code (PAW, 480 eV, dipole correction) relaxed up to 6 Å on each side of the interface, and the same atoms of each slab alone, for up to three pairs of endings. The values are those of the pair with the highest work of separation less the cost of its two cuts, which is the potential's less what the bare slabs gain in DFT. Band edges are those of the unstrained bulk crystals in HSE06, plus any spin–orbit shift from r²SCAN in VASP, lined up by the atoms' potentials in each slab's middle, and followed to the interface along any field there.", "check_against_measurements": {"summary": "The barriers were compared with published measurements on 249 pairs, whatever face was measured and with a pair's two barriers related by its measured gap, and were 0.45 eV off for electrons and 0.53 for holes (root mean square), with the largest misses on wide gaps. Their differences between two substrates under one metal beat predicting none, though for electrons only narrowly without the gaps of over 5 eV, but those between two metals on one substrate didn't: they were 0.44 eV off against 0.38, though 70% of those measured at 0.2 eV or more had the right sign. The works were compared with those of 62 pairs, mostly from liquid drops on ceramics or glass and then raised by 28% (the median by which the solid metals' calculated surface energies exceed their liquids' measured surface tensions), and were 0.76 J/m² too high on average, most of all on nitrides, SiC and diamond, and their differences were worse than predicting none (1.04 against 0.54 J/m²). The dipole is unchecked. Where two metals' barriers were calculated to differ by 0.65 eV or more, the measured difference was typically a third of that, so a ranking of metals is the calculation's, and may not hold in real contacts. The 25 electron barriers that were calculated at 0.6 eV or less, with 1.5 eV or more for holes, were 0.5 eV too low on average. About a fifth of the library was added after this comparison: most of its magnets, ordered alloys and semimetals, every crystal of over 24 atoms, and those with Pr, Nd or a noble gas. Eleven electron barriers with those metals, seven of them Cr's, were then 0.77 eV off, or 0.43 without Cr on BN, which was 2.2 eV too low. Three more were stopped unfinished.", "properties": {"electron barrier": {"bar": "missed, with an error in a change of substrate of 0.63 eV, against a bar of 0.40 and 1.31 for predicting no change", "least_change_taken_as_resolved": "0.65 eV"}, "hole barrier": {"bar": "missed, with an error in a change of substrate of 0.80 eV, against a bar of 0.40 and 1.71 for predicting no change", "least_change_taken_as_resolved": "0.8 eV"}}, "failed": {"a barrier's change between two metals on one substrate": "an error of 0.44 eV, against a bar of 0.40 and 0.38 for predicting no change", "work of separation": "an error in a change of 1.04 J/m², against a bar of 0.45 and 0.54 for predicting no change"}}, "known_limit": "Against measurements of liquid metals on crystals with a gap, this method's works of separation did worse than predicting no change. They are those of ideal, clean faces, and can be many times the measured ones, above all on diamond, SiC and nitrides. Our DFT code often warns that a k-mesh, which is shifted off Γ, lacks the crystal's symmetry. For 107 bulk crystals with that warning, the HSE06 gaps were within 0.1 eV of VASP's. Its effect on the slabs is untested.", "warnings": ["Nothing tests how far the two crystals would react in time, or whether this interface could be grown. Other faces, endings or oxygen contents can give very different values."], "caution": "Some of these results are doubtful; see the notes after them.", "substrate": {"formula": "Cu2GeSe3", "space_group": "Cc", "lattice_lengths_A": [6.754, 11.783, 6.797], "face": "(010)", "cells_in_the_ending": 1, "outer_planes_before_relaxing": "CuGeSe₂, Cu₂Se₂ at 1.9 Å", "on_the_relaxed_bare_face": "each element's outermost atom lies at a depth of 0.0 Å for Se, 0.8 Å for Ge and 0.8 Å for Cu", "hse06_gap_eV": 0.48, "r2scan_rvv10_gap_without_spin_orbit_coupling_eV": 0.08, "spin_orbit_coupling_included": true, "bare_ionisation_energy_eV": 5.32, "bare_electron_affinity_eV": 4.84}, "film": {"formula": "InTe", "space_group": "Fm-3m", "lattice_lengths_A": [6.197, 6.197, 6.197], "face": "(110)", "cells_in_the_ending": 1, "outer_planes_before_relaxing": "InTe, InTe at 2.2 Å", "on_the_relaxed_bare_face": "each element's outermost atom lies at a depth of 0.0 Å for In and 0.2 Å for Te", "note": "The lattice lengths are the unstrained crystal's, and the bare levels the strained film's.", "bare_work_function_eV": 4.49}, "fit": "3 cells of InTe(110) on 2 of Cu₂GeSe₃(010), with [1-1-2] along [101], in 86.7 Å² and 132 atoms; the film is strained by +3.6% and +2.7% in the plane and −2.6% along its normal", "values": {"electron_barrier_eV": 0.06, "hole_barrier_eV": 0.43, "work_of_separation_J_per_m2": 0.6, "shortest_distance_across_A": 2.62, "interface_dipole_eV": -0.4}, "standard_errors": {"electron_barrier_eV": 0.2, "hole_barrier_eV": 0.2, "interface_dipole_eV": 0.2}, "definitions": {"electron_barrier_eV": "The substrate's conduction edge less the Fermi level.", "hole_barrier_eV": "The Fermi level less the substrate's valence edge.", "work_of_separation_J_per_m2": "The energy to part the interface into two relaxed slabs, with the film still strained.", "shortest_distance_across_A": "The shortest distance between an atom of the substrate and one of the film.", "interface_dipole_eV": "How far joining raises the film's levels against the substrate's, from where a common vacuum level puts them.", "standard_errors": "Rough allowances for tied endings, a field in a slab, charge in r²SCAN's bands or a semimetal's gap on the k-mesh. They aren't statistical, and leave out the method's own error."}, "search": ["the learned potential PET-MAD, with D3's dispersion, relaxed 32 placings, and has a work of separation of 0.60 J/m² for this one", "Cu₂GeSe₃ ends, before relaxing and in one cell of its face, in CuGeSe₂, Cu₂Se₂ at 1.9 Å", "InTe ends, before relaxing and in one cell of its face, in InTe, InTe at 2.2 Å"], "other_endings": [], "bonding": "shortest distance across 2.62 Å (Te–Cu, the film's atom first); contacts within 1.17 times their covalent radii and 0.7 Å of both atoms' shortest: Te–Cu 2.3 per nm² at 2.62–2.70 Å, In–Ge 2.3 per nm² at 2.65–2.84 Å, In–Se 2.3 per nm² at 2.66–2.99 Å, Te–Se 1.2 per nm² at 2.94 Å", "structure": {"cell_A": [[-4.526, 6.421, 0.0], [-8.983, -6.421, 0.0], [0.0, 0.0, 48.0]], "symbols": "Se Se Cu Ge Cu Se Se Cu Ge Cu Se Se Se Se Cu Ge Cu Se Se Cu Ge Cu Se Se Se Se Cu Ge Cu Se Se Cu Ge Cu Se Se Se Se Cu Ge Cu Se Se Cu Ge Cu Se Se Se Se Cu Ge Cu Se Se Cu Ge Cu Se Se Se Se Cu Ge Cu Se Se Cu Ge Cu Se Se Se Se Cu Ge Cu Se Se Cu Ge Cu Se Se Se Se Cu Ge Cu Se Se Cu Ge Cu Se Se In Te In Te In Te In Te In Te In Te In Te In Te In Te In Te In Te In Te In Te In Te In Te In Te In Te In Te", "substrate_atoms": 96, "positions_from_the_learned_potential_A": [[-4.69, 3.98, 6.71], [-2.41, 0.84, 6.61], [-0.51, -0.23, 7.51], [-2.7, 3.0, 7.38], [-3.35, 0.12, 8.71], [-10.21, -2.31, 8.82], [-5.67, 0.87, 8.85], [-7.95, -3.13, 8.79], [-9.09, -6.27, 10.75], [-2.28, 3.2, 10.78], [-4.57, 4.08, 10.78], [-2.38, 0.82, 10.79], [-10.27, -2.38, 12.78], [-5.66, 0.86, 12.78], [-3.39, 0.0, 12.79], [-8.0, -3.07, 12.81], [-0.09, 0.03, 14.7], [-4.59, 4.08, 14.73], [-2.32, 0.86, 14.74], [-2.35, 3.24, 14.77], [-3.51, 0.14, 16.66], [-7.88, -3.21, 16.67], [-10.15, -2.35, 16.68], [-5.77, 0.83, 16.68], [-4.66, 4.04, 18.67], [-2.28, 0.86, 18.68], [-0.01, 0.0, 18.68], [-2.39, 3.35, 18.7], [-3.46, 0.03, 20.59], [-10.19, -2.35, 20.62], [-5.7, 0.86, 20.63], [-7.96, -3.18, 20.66], [-0.13, 0.14, 22.55], [-2.28, 3.21, 22.56], [-4.55, 4.07, 22.57], [-2.4, 0.83, 22.57], [-10.24, -2.39, 24.52], [-5.64, 0.87, 24.55], [-3.35, 0.04, 24.61], [-7.98, -3.08, 24.6], [-0.11, 0.02, 26.6], [-4.53, 4.07, 26.52], [-2.33, 0.88, 26.59], [-2.3, 3.25, 26.49], [-3.55, 0.05, 28.48], [-8.1, -3.2, 28.34], [-10.3, -2.31, 28.45], [-5.9, 0.74, 28.44], [-6.92, -2.44, 6.71], [-9.17, 0.84, 6.61], [-7.26, -0.23, 7.51], [-4.93, -3.42, 7.38], [-10.11, 0.12, 8.71], [-3.46, -2.31, 8.82], [-7.9, -5.55, 8.85], [-5.72, 3.29, 8.79], [-6.86, 0.15, 10.75], [-4.51, -3.22, 10.78], [-6.8, -2.35, 10.78], [-9.14, 0.82, 10.79], [-3.51, -2.38, 12.78], [-7.89, -5.56, 12.78], [-10.15, 0.0, 12.79], [-5.77, 3.35, 12.81], [-6.84, 0.03, 14.7], [-6.81, -2.35, 14.73], [-9.08, 0.86, 14.74], [-4.58, -3.18, 14.77], [-10.26, 0.14, 16.66], [-5.65, 3.21, 16.67], [-3.4, -2.35, 16.68], [-8.0, -5.6, 16.68], [-6.89, -2.38, 18.67], [-9.04, 0.86, 18.68], [-6.77, 0.0, 18.68], [-4.62, -3.07, 18.7], [-10.22, 0.03, 20.59], [-3.44, -2.35, 20.62], [-7.93, -5.56, 20.63], [-5.73, 3.24, 20.66], [-6.88, 0.14, 22.55], [-4.51, -3.21, 22.56], [-6.78, -2.35, 22.57], [-9.15, 0.83, 22.57], [-3.49, -2.34, 24.54], [-7.94, -5.58, 24.61], [-10.22, -0.03, 24.51], [-5.75, 3.36, 24.62], [-6.91, 0.04, 26.4], [-6.82, -2.34, 26.52], [-9.12, 0.86, 26.4], [-4.6, -3.2, 26.44], [-9.91, 0.05, 28.49], [-5.62, 3.12, 28.42], [-3.36, -2.4, 28.32], [-12.29, 0.84, 28.45], [-10.32, -2.74, 41.29], [-1.31, 0.47, 41.39], [-12.57, 0.49, 39.45], [-8.07, -2.74, 39.17], [-10.32, -2.73, 37.08], [-1.33, 0.47, 37.15], [-12.52, 0.46, 35.1], [-8.08, -2.77, 34.94], [-10.29, -2.75, 32.64], [-1.23, 0.5, 32.83], [-12.63, -0.05, 30.93], [-7.84, -2.55, 30.84], [-5.84, 3.68, 41.29], [-5.82, 0.47, 41.39], [-3.56, 0.49, 39.45], [-3.59, 3.68, 39.17], [-5.84, 3.69, 37.08], [-5.83, 0.47, 37.15], [-3.6, 0.5, 35.08], [-3.66, 3.73, 34.92], [-5.8, 3.5, 32.86], [-5.83, 0.5, 32.8], [-3.49, 0.43, 31.09], [-4.04, 3.56, 30.57], [-5.81, -2.74, 41.29], [-10.32, 0.47, 41.39], [-8.07, 0.49, 39.45], [-8.09, 3.68, 39.17], [-5.81, -2.73, 37.08], [-10.33, 0.47, 37.15], [-8.09, 0.42, 35.05], [-8.09, 3.72, 34.93], [-5.92, -2.91, 32.9], [-10.41, 0.48, 32.72], [-7.98, 0.38, 30.52], [-8.17, 3.69, 31.09]], "relaxed_positions_A": [[-4.69, 3.98, 6.71], [-2.41, 0.84, 6.61], [-0.51, -0.23, 7.51], [-2.7, 3.0, 7.38], [-3.35, 0.12, 8.71], [-10.21, -2.31, 8.82], [-5.67, 0.87, 8.85], [-7.95, -3.13, 8.79], [-9.09, -6.27, 10.75], [-2.28, 3.2, 10.78], [-4.57, 4.08, 10.78], [-2.38, 0.82, 10.79], [-10.27, -2.38, 12.78], [-5.66, 0.86, 12.78], [-3.39, 0.0, 12.79], [-8.0, -3.07, 12.81], [-0.09, 0.03, 14.7], [-4.59, 4.08, 14.73], [-2.32, 0.86, 14.74], [-2.35, 3.24, 14.77], [-3.51, 0.14, 16.66], [-7.88, -3.21, 16.67], [-10.15, -2.35, 16.68], [-5.77, 0.83, 16.68], [-4.66, 4.04, 18.67], [-2.28, 0.86, 18.68], [-0.01, 0.0, 18.68], [-2.39, 3.35, 18.7], [-3.46, 0.03, 20.59], [-10.19, -2.35, 20.62], [-5.7, 0.86, 20.63], [-7.96, -3.18, 20.66], [-0.13, 0.14, 22.55], [-2.28, 3.21, 22.56], [-4.55, 4.07, 22.57], [-2.4, 0.83, 22.57], [-10.24, -2.39, 24.52], [-5.64, 0.87, 24.57], [-3.36, 0.06, 24.61], [-7.98, -3.08, 24.61], [-0.11, 0.01, 26.59], [-4.51, 4.06, 26.53], [-2.33, 0.89, 26.6], [-2.28, 3.26, 26.48], [-3.56, 0.01, 28.47], [-8.11, -3.18, 28.35], [-10.31, -2.31, 28.45], [-5.9, 0.76, 28.45], [-6.92, -2.44, 6.71], [-9.17, 0.84, 6.61], [-7.26, -0.23, 7.51], [-4.93, -3.42, 7.38], [-10.11, 0.12, 8.71], [-3.46, -2.31, 8.82], [-7.9, -5.55, 8.85], [-5.72, 3.29, 8.79], [-6.86, 0.15, 10.75], [-4.51, -3.22, 10.78], [-6.8, -2.35, 10.78], [-9.14, 0.82, 10.79], [-3.51, -2.38, 12.78], [-7.89, -5.56, 12.78], [-10.15, 0.0, 12.79], [-5.77, 3.35, 12.81], [-6.84, 0.03, 14.7], [-6.81, -2.35, 14.73], [-9.08, 0.86, 14.74], [-4.58, -3.18, 14.77], [-10.26, 0.14, 16.66], [-5.65, 3.21, 16.67], [-3.4, -2.35, 16.68], [-8.0, -5.6, 16.68], [-6.89, -2.38, 18.67], [-9.04, 0.86, 18.68], [-6.77, 0.0, 18.68], [-4.62, -3.07, 18.7], [-10.22, 0.03, 20.59], [-3.44, -2.35, 20.62], [-7.93, -5.56, 20.63], [-5.73, 3.24, 20.66], [-6.88, 0.14, 22.55], [-4.51, -3.21, 22.56], [-6.78, -2.35, 22.57], [-9.15, 0.83, 22.57], [-3.49, -2.32, 24.52], [-7.94, -5.58, 24.61], [-10.25, -0.03, 24.49], [-5.76, 3.37, 24.62], [-6.92, 0.05, 26.42], [-6.8, -2.34, 26.53], [-9.14, 0.86, 26.37], [-4.57, -3.2, 26.44], [-9.93, 0.05, 28.47], [-5.58, 3.14, 28.47], [-3.3, -2.39, 28.23], [-12.31, 0.86, 28.45], [-10.33, -2.77, 41.32], [-1.33, 0.45, 41.41], [-12.58, 0.46, 39.48], [-8.08, -2.77, 39.2], [-10.33, -2.76, 37.11], [-1.34, 0.45, 37.18], [-12.53, 0.42, 35.15], [-8.11, -2.77, 35.0], [-10.31, -2.73, 32.69], [-1.29, 0.54, 32.82], [-12.67, -0.01, 30.93], [-7.89, -2.57, 30.89], [-5.85, 3.66, 41.32], [-5.83, 0.45, 41.41], [-3.58, 0.46, 39.48], [-3.6, 3.65, 39.2], [-5.85, 3.66, 37.11], [-5.84, 0.45, 37.18], [-3.63, 0.48, 35.13], [-3.65, 3.7, 34.95], [-5.86, 3.51, 32.86], [-5.87, 0.5, 32.8], [-3.54, 0.26, 31.1], [-4.02, 3.58, 30.62], [-5.83, -2.77, 41.32], [-10.33, 0.45, 41.41], [-8.08, 0.46, 39.48], [-8.1, 3.65, 39.2], [-5.83, -2.76, 37.11], [-10.35, 0.45, 37.18], [-8.1, 0.41, 35.1], [-8.11, 3.69, 35.03], [-5.93, -2.87, 32.97], [-10.44, 0.47, 32.74], [-8.0, 0.39, 30.54], [-8.24, 3.64, 31.12]], "largest_force_eV_per_A": 0.035}, "notes_on_the_results": {"warnings": ["The Fermi level has reached r²SCAN's own valence band, whose carriers hold it back, so the barriers are less sure. The edges are read just behind the relaxed atoms."]}, "run_times": ["structure search with the learned potential PET-MAD and D3 (132 atoms): 321 s on 16 vCPUs (AMD EPYC).", "r²SCAN+rVV10 potentials and edges of a bulk crystal in our DFT code (12 atoms): 21 s on 16 vCPUs (AMD EPYC).", "HSE06 band edges of a bulk crystal in our DFT code (12 atoms): 28 s on 16 vCPUs (AMD EPYC).", "r²SCAN+rVV10 relaxation of a slab in our DFT code, 3 runs (36 to 132 atoms): 36 to 924 s each on 16 vCPUs (AMD EPYC, Intel Xeon).", "r²SCAN+rVV10 single point of a slab in our DFT code, 3 runs (36 to 132 atoms): 33 to 850 s each on 16 vCPUs (AMD EPYC, Intel Xeon)."]}